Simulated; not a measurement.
{"formula": "Ta12NbO33", "space_group": "C2", "property": "a calculation that gave no result", "of": {"calculation": "small strains"}, "method": {"name": "small strains, for the crystal as relaxed in r²SCAN", "program": "The DFT code for the ground state"}, "notes": ["The remaining notes are on the crystal's structure and ground state.", "Without a U, r²SCAN can turn an insulating oxide or halide with moments into a metal.", "r²SCAN can give a metal moments that are too large, or that the real one lacks, and can choose the wrong order."], "caution": "The crystal's structure or ground state is in some doubt; see the notes after the results.", "structure": {"cell": {"a": 22.361, "b": 3.836, "c": 17.788, "beta": 123.51}, "sites": [["Ta", "4c", 0.0377, 0.0048, 0.2887], ["Ta", "4c", 0.0846, 1, 0.6229], ["Ta", "4c", 0.1287, 0.5086, 0.2269], ["Ta", "4c", 0.1302, 0.9904, 0.9553], ["Ta", "4c", 0.2046, 1.0023, 0.5312], ["Ta", "4c", 0.2489, 0.4944, 0.134], ["Nb", "2a", 0, 0.2505, 0], ["O", "2b", 0, -0.0005, 0.5], ["O", "4c", 0.0235, 1.0029, 0.6729], ["O", "4c", 0.036, 0.5078, 0.1038], ["O", "4c", 0.0478, -0.001, 0.8423], ["O", "4c", 0.0516, 0.5043, 0.2727], ["O", "4c", 0.075, 0.9915, 0.0142], ["O", "4c", 0.083, 0.5001, 0.621], ["O", "4c", 0.108, 0.0061, 0.234], ["O", "4c", 0.1235, 0.0033, 0.4061], ["O", "4c", 0.1485, 1.0012, 0.5772], ["O", "4c", 0.151, 0.4931, 0.9913], ["O", "4c", 0.1723, 0.9967, 0.7493], ["O", "4c", 0.1821, 0.4998, 0.1771], ["O", "4c", 0.1957, 0.9954, 0.9185], ["O", "4c", 0.2061, 0.5041, 0.3491], ["O", "4c", 0.2221, 0.5027, 0.5198], ["O", "4c", 0.2254, 0.9948, 0.1025]], "relaxed_in": "r²SCAN", "starting_structure": "a guess, made by putting other elements into another crystal's structure, and relaxing or resizing it with learned potentials"}, "ground_state": {"method": "r²SCAN", "program": "dft", "energy_above_hull_meV_per_atom": 25, "magnetic_order": "ferromagnetic", "kind_of_order_is_decided_in_this_method": false}, "notes_on_the_results": {"notes": ["A strained cell's calculation didn't finish.", "The remaining notes are on the crystal's structure and ground state.", "The magnetic order is undecided, since the lowest states are too close to rank with confidence.", "The ground state's Fermi level lies about 0.4 eV below a gap of about 2.8 eV, with 1 hole between them for every 46 atoms. A functional without exact exchange, or a high symmetry, can spread out a carrier that the real crystal traps."]}, "run_times": {"this_calculation": ["r²SCAN relaxation in a fixed cell for the elastic constants, out of memory (46 atoms, 12×12×12 k-mesh, spin-polarised): 61 s on 16 vCPUs (AMD EPYC)."]}}